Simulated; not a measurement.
{"series": "On Ru(0001) with an adatom, one Ru atom takes one CO after another", "what_changes": "their number", "about": "These values are gathered from the members' own records, and the series may have further members that aren't given here. A pair of members is compared in the methods that have both. The methods disagree on it if two put it in opposite orders, each by more than any stated margin, and it's otherwise too close to tell if one is within that margin. Signs are counted likewise. A percentage is null where the mean size is within the margin. Agreement between methods doesn't show that they're right.", "quantities": [{"quantity": "the energy to take up the last ligand, in eV", "methods_and_checks": ["A model of a step in thermal atomic layer etching. Materials and reagents are varied systematically, so this pair needn't be a known or workable etch. Each value is the energy of its equation's right side less the left, so a large positive one is a very unfavourable step. What isn't in square brackets is a gas. Each gas is the one written molecule, though some would condense or form dimers, as those of Al and Ga do strongly. Plane-wave PAW DFT, with no zero-point terms. Learned potentials proposed the structures, r²SCAN+rVV10 converged them, and any other method is a single point on those. RPBE has no dispersion term, so can put a state that dispersion binds, as it does a large adsorbed molecule, far too high. This sort of step hasn't been checked against measurements on surfaces."], "members": [{"member": "1", "note": "[surface] + CO → [Ru with 1 CO]. No carbonyl was checked against measurements, and these methods may all bind CO far too strongly. The hybrids bind two CO to gaseous CoCl₂, NiCl₂ and CuCl 24 to 59% more weakly than r²SCAN+rVV10 does. Its own record lists a doubt.", "r²SCAN+rVV10": -1.97, "rev-vdW-DF2": -1.85, "RPBE": -1.4}, {"member": "2", "note": "[Ru with 1 CO] + CO → [Ru with 2 CO]. No carbonyl was checked against measurements, and these methods may all bind CO far too strongly. The hybrids bind two CO to gaseous CoCl₂, NiCl₂ and CuCl 24 to 59% more weakly than r²SCAN+rVV10 does. With 2 CO, a ligand lies over 0.3 Å nearer to a terrace atom than to the adatom, but still has a bond to both. Its own record lists a doubt.", "r²SCAN+rVV10": -2.12, "rev-vdW-DF2": -1.95, "RPBE": -1.6}, {"member": "3", "note": "[Ru with 2 CO] + CO → [Ru with 3 CO]. No carbonyl was checked against measurements, and these methods may all bind CO far too strongly. The hybrids bind two CO to gaseous CoCl₂, NiCl₂ and CuCl 24 to 59% more weakly than r²SCAN+rVV10 does. With 2 CO, a ligand lies over 0.3 Å nearer to a terrace atom than to the adatom, but still has a bond to both. With 3 CO, a CO is bound side-on, by its O too. Its own record lists a doubt.", "r²SCAN+rVV10": -1.88, "rev-vdW-DF2": -1.76, "RPBE": -1.35}, {"member": "4", "note": "[Ru with 3 CO] + CO → [Ru with 4 CO]. No carbonyl was checked against measurements, and these methods may all bind CO far too strongly. The hybrids bind two CO to gaseous CoCl₂, NiCl₂ and CuCl 24 to 59% more weakly than r²SCAN+rVV10 does. With 3 CO, a CO is bound side-on, by its O too. With 4 CO, a CO is bound side-on, by its O too. By a learned potential, the surface with 4 CO on its Ru atom is metastable by about 0.4 eV. Its own record lists a doubt.", "r²SCAN+rVV10": -1.86, "rev-vdW-DF2": -1.67, "RPBE": -1.01}, {"member": "5", "note": "[Ru with 4 CO] + CO → [Ru with 5 CO]. No carbonyl was checked against measurements, and these methods may all bind CO far too strongly. The hybrids bind two CO to gaseous CoCl₂, NiCl₂ and CuCl 24 to 59% more weakly than r²SCAN+rVV10 does. With 4 CO, a CO is bound side-on, by its O too. With 5 CO, a CO is bound side-on, by its O too. By a learned potential, the surface with 5 CO on its Ru atom is metastable by about 1.0 eV. Its own record lists a doubt.", "r²SCAN+rVV10": -1.03, "rev-vdW-DF2": -0.95, "RPBE": -0.35}], "agreement": {"margin": 0.03, "all methods but RPBE": {"on_each_member's_sign": {"agree": 5, "disagree": 0}, "on_each_pair's_order": {"agree": 9, "disagree": 0, "too_close_to_tell": 1}}, "all methods": {"on_each_member's_sign": {"agree": 5, "disagree": 0}, "on_each_pair's_order": {"agree": 9, "disagree": 0, "too_close_to_tell": 1}}, "rev-vdW-DF2 against r²SCAN+rVV10": {"on_each_member's_sign": {"agree": 5, "disagree": 0}, "on_each_pair's_order": {"agree": 9, "disagree": 0, "too_close_to_tell": 1}, "mean_difference": 0.136, "mean_absolute_difference_as_percent_of_the_mean_size": 7.7, "mean_absolute_difference_in_changes_between_members_as_percent_of_their_mean_size": 11.8}, "RPBE against r²SCAN+rVV10": {"on_each_member's_sign": {"agree": 5, "disagree": 0}, "on_each_pair's_order": {"agree": 9, "disagree": 0, "too_close_to_tell": 1}, "mean_difference": 0.63, "mean_absolute_difference_as_percent_of_the_mean_size": 35.6, "mean_absolute_difference_in_changes_between_members_as_percent_of_their_mean_size": 35.4}}}, {"quantity": "the energy for the atom to leave with its ligands, in eV", "methods_and_checks": ["A model of a step in thermal atomic layer etching. Materials and reagents are varied systematically, so this pair needn't be a known or workable etch. Each value is the energy of its equation's right side less the left, so a large positive one is a very unfavourable step. What isn't in square brackets is a gas. Each gas is the one written molecule, though some would condense or form dimers, as those of Al and Ga do strongly. Plane-wave PAW DFT, with no zero-point terms. Learned potentials proposed the structures, r²SCAN+rVV10 converged them, and any other method is a single point on those. RPBE has no dispersion term, so can put a state that dispersion binds, as it does a large adsorbed molecule, far too high. This sort of step hasn't been checked against measurements on surfaces."], "members": [{"member": "1", "note": "[Ru with 1 CO] → [flat surface] + Ru(CO). No carbonyl was checked against measurements, and these methods may all bind CO far too strongly. The hybrids bind two CO to gaseous CoCl₂, NiCl₂ and CuCl 24 to 59% more weakly than r²SCAN+rVV10 does. Its own record lists a doubt.", "r²SCAN+rVV10": 4.41, "rev-vdW-DF2": 4.5, "RPBE": 3.27}, {"member": "2", "note": "[Ru with 2 CO] → [flat surface] + Ru(CO)₂. No carbonyl was checked against measurements, and these methods may all bind CO far too strongly. The hybrids bind two CO to gaseous CoCl₂, NiCl₂ and CuCl 24 to 59% more weakly than r²SCAN+rVV10 does. With 2 CO, a ligand lies over 0.3 Å nearer to a terrace atom than to the adatom, but still has a bond to both. Its own record lists a doubt.", "r²SCAN+rVV10": 4.58, "rev-vdW-DF2": 4.58, "RPBE": 3.19}, {"member": "3", "note": "[Ru with 3 CO] → [flat surface] + Ru(CO)₃. No carbonyl was checked against measurements, and these methods may all bind CO far too strongly. The hybrids bind two CO to gaseous CoCl₂, NiCl₂ and CuCl 24 to 59% more weakly than r²SCAN+rVV10 does. With 3 CO, a CO is bound side-on, by its O too. Its own record lists a doubt.", "r²SCAN+rVV10": 4.2, "rev-vdW-DF2": 3.81, "RPBE": 2.41}, {"member": "4", "note": "[Ru with 4 CO] → [flat surface] + Ru(CO)₄. No carbonyl was checked against measurements, and these methods may all bind CO far too strongly. The hybrids bind two CO to gaseous CoCl₂, NiCl₂ and CuCl 24 to 59% more weakly than r²SCAN+rVV10 does. With 4 CO, a CO is bound side-on, by its O too. By a learned potential, the surface with 4 CO on its Ru atom is metastable by about 0.4 eV. Its own record lists a doubt.", "r²SCAN+rVV10": 4.05, "rev-vdW-DF2": 3.53, "RPBE": 1.74}, {"member": "5", "note": "[Ru with 5 CO] → [flat surface] + Ru(CO)₅. No carbonyl was checked against measurements, and these methods may all bind CO far too strongly. The hybrids bind two CO to gaseous CoCl₂, NiCl₂ and CuCl 24 to 59% more weakly than r²SCAN+rVV10 does. With 5 CO, a CO is bound side-on, by its O too. By a learned potential, the surface with 5 CO on its Ru atom is metastable by about 1.0 eV. Its own record lists a doubt.", "r²SCAN+rVV10": 3.51, "rev-vdW-DF2": 3.03, "RPBE": 0.95}], "agreement": {"margin": 0.03, "all methods but RPBE": {"on_each_member's_sign": {"agree": 5, "disagree": 0}, "on_each_pair's_order": {"agree": 10, "disagree": 0}}, "all methods": {"on_each_member's_sign": {"agree": 5, "disagree": 0}, "on_each_pair's_order": {"agree": 9, "disagree": 1}}, "rev-vdW-DF2 against r²SCAN+rVV10": {"on_each_member's_sign": {"agree": 5, "disagree": 0}, "on_each_pair's_order": {"agree": 10, "disagree": 0}, "mean_difference": -0.26, "mean_absolute_difference_as_percent_of_the_mean_size": 7.1, "mean_absolute_difference_in_changes_between_members_as_percent_of_their_mean_size": 68.0}, "RPBE against r²SCAN+rVV10": {"on_each_member's_sign": {"agree": 5, "disagree": 0}, "on_each_pair's_order": {"agree": 9, "disagree": 1}, "mean_difference": -1.84, "mean_absolute_difference_as_percent_of_the_mean_size": 44.3, "mean_absolute_difference_in_changes_between_members_as_percent_of_their_mean_size": 150.4}}}, {"quantity": "the energy of the whole removal from this site, in eV", "methods_and_checks": ["A model of a step in thermal atomic layer etching. Materials and reagents are varied systematically, so this pair needn't be a known or workable etch. Each value is the energy of its equation's right side less the left, so a large positive one is a very unfavourable step. What isn't in square brackets is a gas. Each gas is the one written molecule, though some would condense or form dimers, as those of Al and Ga do strongly. Plane-wave PAW DFT, with no zero-point terms. Learned potentials proposed the structures, r²SCAN+rVV10 converged them, and any other method is a single point on those. RPBE has no dispersion term, so can put a state that dispersion binds, as it does a large adsorbed molecule, far too high. This sort of step hasn't been checked against measurements on surfaces."], "members": [{"member": "1", "note": "[surface] + CO → [flat surface] + Ru(CO). No carbonyl was checked against measurements, and these methods may all bind CO far too strongly. The hybrids bind two CO to gaseous CoCl₂, NiCl₂ and CuCl 24 to 59% more weakly than r²SCAN+rVV10 does. Its own record lists a doubt.", "r²SCAN+rVV10": 2.44, "rev-vdW-DF2": 2.65, "RPBE": 1.87}, {"member": "2", "note": "[surface] + 2 CO → [flat surface] + Ru(CO)₂. No carbonyl was checked against measurements, and these methods may all bind CO far too strongly. The hybrids bind two CO to gaseous CoCl₂, NiCl₂ and CuCl 24 to 59% more weakly than r²SCAN+rVV10 does. Its own record lists a doubt.", "r²SCAN+rVV10": 0.49, "rev-vdW-DF2": 0.78, "RPBE": 0.19}, {"member": "3", "note": "[surface] + 3 CO → [flat surface] + Ru(CO)₃. No carbonyl was checked against measurements, and these methods may all bind CO far too strongly. The hybrids bind two CO to gaseous CoCl₂, NiCl₂ and CuCl 24 to 59% more weakly than r²SCAN+rVV10 does. Its own record lists a doubt.", "r²SCAN+rVV10": -1.77, "rev-vdW-DF2": -1.75, "RPBE": -1.94}, {"member": "4", "note": "[surface] + 4 CO → [flat surface] + Ru(CO)₄. No carbonyl was checked against measurements, and these methods may all bind CO far too strongly. The hybrids bind two CO to gaseous CoCl₂, NiCl₂ and CuCl 24 to 59% more weakly than r²SCAN+rVV10 does. Its own record lists a doubt.", "r²SCAN+rVV10": -3.78, "rev-vdW-DF2": -3.71, "RPBE": -3.62}, {"member": "5", "note": "[surface] + 5 CO → [flat surface] + Ru(CO)₅. No carbonyl was checked against measurements, and these methods may all bind CO far too strongly. The hybrids bind two CO to gaseous CoCl₂, NiCl₂ and CuCl 24 to 59% more weakly than r²SCAN+rVV10 does. Its own record lists a doubt.", "r²SCAN+rVV10": -5.36, "rev-vdW-DF2": -5.15, "RPBE": -4.77}], "agreement": {"margin": 0.03, "all methods but RPBE": {"on_each_member's_sign": {"agree": 5, "disagree": 0}, "on_each_pair's_order": {"agree": 10, "disagree": 0}}, "all methods": {"on_each_member's_sign": {"agree": 5, "disagree": 0}, "on_each_pair's_order": {"agree": 10, "disagree": 0}}, "rev-vdW-DF2 against r²SCAN+rVV10": {"on_each_member's_sign": {"agree": 5, "disagree": 0}, "on_each_pair's_order": {"agree": 10, "disagree": 0}, "mean_difference": 0.16, "mean_absolute_difference_as_percent_of_the_mean_size": 5.8, "mean_absolute_difference_in_changes_between_members_as_percent_of_their_mean_size": 3.4}, "RPBE against r²SCAN+rVV10": {"on_each_member's_sign": {"agree": 5, "disagree": 0}, "on_each_pair's_order": {"agree": 10, "disagree": 0}, "mean_difference": -0.058, "mean_absolute_difference_as_percent_of_the_mean_size": 12.9, "mean_absolute_difference_in_changes_between_members_as_percent_of_their_mean_size": 14.0}}}, {"quantity": "the energy of the whole removal from the bulk crystal, in eV", "methods_and_checks": ["A model of a step in thermal atomic layer etching. Materials and reagents are varied systematically, so this pair needn't be a known or workable etch. Each value is the energy of its equation's right side less the left, so a large positive one is a very unfavourable step. What isn't in square brackets is a gas. Each gas is the one written molecule, though some would condense or form dimers, as those of Al and Ga do strongly. Plane-wave PAW DFT, with no zero-point terms. Learned potentials proposed the structures, r²SCAN+rVV10 converged them, and any other method is a single point on those. RPBE has no dispersion term, so can put a state that dispersion binds, as it does a large adsorbed molecule, far too high. This sort of step hasn't been checked against measurements on surfaces."], "members": [{"member": "1", "note": "[Ru's share of the crystal] + CO → Ru(CO). No carbonyl was checked against measurements, and these methods may all bind CO far too strongly. The hybrids bind two CO to gaseous CoCl₂, NiCl₂ and CuCl 24 to 59% more weakly than r²SCAN+rVV10 does. Its own record lists a doubt.", "r²SCAN+rVV10": 4.18, "rev-vdW-DF2": 4.38, "RPBE": 3.46}, {"member": "2", "note": "[Ru's share of the crystal] + 2 CO → Ru(CO)₂. No carbonyl was checked against measurements, and these methods may all bind CO far too strongly. The hybrids bind two CO to gaseous CoCl₂, NiCl₂ and CuCl 24 to 59% more weakly than r²SCAN+rVV10 does. Its own record lists a doubt.", "r²SCAN+rVV10": 2.22, "rev-vdW-DF2": 2.51, "RPBE": 1.78}, {"member": "3", "note": "[Ru's share of the crystal] + 3 CO → Ru(CO)₃. No carbonyl was checked against measurements, and these methods may all bind CO far too strongly. The hybrids bind two CO to gaseous CoCl₂, NiCl₂ and CuCl 24 to 59% more weakly than r²SCAN+rVV10 does. Its own record lists a doubt.", "r²SCAN+rVV10": -0.04, "rev-vdW-DF2": -0.02, "RPBE": -0.35}, {"member": "4", "note": "[Ru's share of the crystal] + 4 CO → Ru(CO)₄. No carbonyl was checked against measurements, and these methods may all bind CO far too strongly. The hybrids bind two CO to gaseous CoCl₂, NiCl₂ and CuCl 24 to 59% more weakly than r²SCAN+rVV10 does. Its own record lists a doubt.", "r²SCAN+rVV10": -2.05, "rev-vdW-DF2": -1.98, "RPBE": -2.03}, {"member": "5", "note": "[Ru's share of the crystal] + 5 CO → Ru(CO)₅. No carbonyl was checked against measurements, and these methods may all bind CO far too strongly. The hybrids bind two CO to gaseous CoCl₂, NiCl₂ and CuCl 24 to 59% more weakly than r²SCAN+rVV10 does. Its own record lists a doubt.", "r²SCAN+rVV10": -3.63, "rev-vdW-DF2": -3.42, "RPBE": -3.18}], "agreement": {"margin": 0.03, "all methods but RPBE": {"on_each_member's_sign": {"agree": 4, "disagree": 0, "too_close_to_tell": 1}, "on_each_pair's_order": {"agree": 10, "disagree": 0}}, "all methods": {"on_each_member's_sign": {"agree": 4, "disagree": 0, "too_close_to_tell": 1}, "on_each_pair's_order": {"agree": 10, "disagree": 0}}, "rev-vdW-DF2 against r²SCAN+rVV10": {"on_each_member's_sign": {"agree": 4, "disagree": 0, "too_close_to_tell": 1}, "on_each_pair's_order": {"agree": 10, "disagree": 0}, "mean_difference": 0.158, "mean_absolute_difference_as_percent_of_the_mean_size": 6.5, "mean_absolute_difference_in_changes_between_members_as_percent_of_their_mean_size": 3.4}, "RPBE against r²SCAN+rVV10": {"on_each_member's_sign": {"agree": 5, "disagree": 0}, "on_each_pair's_order": {"agree": 10, "disagree": 0}, "mean_difference": -0.2, "mean_absolute_difference_as_percent_of_the_mean_size": 16.0, "mean_absolute_difference_in_changes_between_members_as_percent_of_their_mean_size": 14.1}}}]}